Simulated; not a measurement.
{"material": "I4/mcm Ba₃SiO₅(110) on Pnnm RuP₂(010)", "family": "junctions of semiconductors and insulators", "design": {"substrate": "RuP2", "film": "Ba3SiO5", "fit": 1}, "method": "One abrupt interface between two stoichiometric slabs in vacuum, at 0 K, with the film strained to the substrate. Indices are on the axes of each space group's standard setting. Each crystal was relaxed beforehand in r²SCAN+rVV10 in VASP. The learned potential PET-MAD ranked its faces and endings, and with D3 chose the arrangement, and but for magnetic metals and some other magnets set the film's thinning and inner displacements and each slab's far face, which DFT holds as they are. r²SCAN+rVV10 in our DFT code (PAW, 480 eV, dipole correction) relaxed up to 6 Å on each side of the interface, and the same atoms of each slab alone, for up to three pairs of endings. The values are those of the pair with the highest work of separation less the cost of its two cuts, which is the potential's. That pair's bare film is then compared, by its shape, with a table, made once beforehand, of the substrates that this library's calculations relaxed for the same cut of its face. Here the most like of them lies clearly above the lowest in a cell that tiles this one, of those with no more paired anions. So the film is also started from that lowest slab, strained to fit, and relaxed and run in the same way as the search's. It ends 0.19 J/m² lower, so the work of separation, the film's bare levels and the dipole are that film's. The field that carries the film's band edges to the interface in the joined cell is still fitted with the search's own film. Band edges are those of the unstrained bulk crystals in HSE06, plus any spin–orbit shift, lined up by the atoms' potentials in each slab's middle, and followed to the interface along any field there. The spin–orbit shifts of RuP₂ and Ba₃SiO₅ are from r²SCAN in VASP.", "check_against_measurements": {"summary": "The valence offsets were compared with published measurements on 103 pairs, whatever face was measured, and the conduction offsets on 40, many of them derived from measured gaps. They were 0.91 and 0.93 eV off (root mean square). Half of the valence offsets were within 0.38 eV, but 19 missed by over 1 eV, and the worst by 3.9 eV. Sorted afterwards, those with a face that is said to be made neutral by a partly filled plane, or with a warning of a field, did no better than predicting no change, and those with a gap of over 6 eV were about 1.2 eV off. The work and the dipole are unchecked. About a fifth of the library was added after this comparison: most of its magnets, ordered alloys and semimetals, every crystal of over 24 atoms, and those with Pr, Nd or a noble gas.", "properties": {"valence offset": {"bar": "missed, with a mean error in a change of 0.92 eV, against a bar of 0.35 and 1.76 for predicting no change", "least_change_taken_as_resolved": "0.95 eV"}, "conduction offset": {"bar": "missed, with a mean error in a change of 0.70 eV, against a bar of 0.35 and 1.42 for predicting no change", "least_change_taken_as_resolved": "0.95 eV"}}}, "known_limit": "Our DFT code often warns that a k-mesh, which is shifted off Γ, lacks the crystal's symmetry. For 107 bulk crystals with that warning, the HSE06 gaps were within 0.1 eV of VASP's. Its effect on the slabs is untested.", "warnings": ["Nothing tests how far the two crystals would react in time, or whether this interface could be grown. Other faces, endings or oxygen contents can give very different values."], "caution": "Some of these results are doubtful; see the notes after them.", "substrate": {"formula": "RuP2", "space_group": "Pnnm", "lattice_lengths_A": [5.105, 5.891, 2.889], "face": "(010)", "cells_in_the_ending": 1, "outer_planes_before_relaxing": "P, Ru at 0.7 Å, P at 1.5 Å, P at 2.9 Å", "on_the_relaxed_bare_face": "each element's outermost atom lies at a depth of 0.0 Å for P and 0.9 Å for Ru", "hse06_gap_eV": 1.04, "r2scan_rvv10_gap_without_spin_orbit_coupling_eV": 0.61, "spin_orbit_coupling_included": true, "bare_ionisation_energy_eV": 6.23, "bare_electron_affinity_eV": 5.19}, "film": {"formula": "Ba3SiO5", "space_group": "I4/mcm", "lattice_lengths_A": [7.252, 7.252, 11.241], "face": "(110)", "cells_in_the_ending": 1, "outer_planes_before_relaxing": "BaO, Ba at 0.7 Å, O₂ at 1.3 Å, Ba₂Si₂O₄ at 2.6 Å (the cut goes through a plane of Ba₂O₂, and leaves it partly filled, with BaO)", "on_the_relaxed_bare_face": "each element's outermost atom lies at a depth of 0.0 Å for O, 0.2 Å for Ba and 2.3 Å for Si", "note": "The lattice lengths are the unstrained crystal's, and the bare levels the strained film's.", "hse06_gap_eV": 4.94, "r2scan_rvv10_gap_without_spin_orbit_coupling_eV": 3.93, "spin_orbit_coupling_included": true, "bare_ionisation_energy_eV": 3.66, "bare_electron_affinity_eV": -1.27}, "fit": "1 cell of Ba₃SiO₅(110) on 4 of RuP₂(010), with [1-11] along [102], in 59.0 Å² and 168 atoms; the film is strained by +2.8% and −0.4% in the plane and −1.1% along its normal", "values": {"valence_offset_eV": -1.95, "conduction_offset_eV": 1.95, "work_of_separation_J_per_m2": 0.72, "shortest_distance_across_A": 1.59, "interface_dipole_eV": -4.52, "alignment": "straddling (type I), with the lower conduction edge in RuP₂ and the higher valence edge in RuP₂"}, "standard_errors": {"valence_offset_eV": 0.64, "conduction_offset_eV": 0.64, "work_of_separation_J_per_m2": 0.11, "shortest_distance_across_A": 0.38, "interface_dipole_eV": 1.12}, "definitions": {"valence_offset_eV": "The film's valence edge less the substrate's.", "conduction_offset_eV": "The film's conduction edge less the substrate's.", "work_of_separation_J_per_m2": "The energy to part the interface into two relaxed slabs, with the film still strained.", "shortest_distance_across_A": "The shortest distance between an atom of the substrate and one of the film.", "interface_dipole_eV": "How far joining raises the film's levels against the substrate's, from where a common vacuum level puts them.", "standard_errors": "Rough allowances for tied endings or joined cells, a field in a slab, charge in r²SCAN's bands or a semimetal's gap on the k-mesh. They aren't statistical, and leave out the method's own error."}, "search": ["the learned potential PET-MAD, with D3's dispersion, relaxed 32 placings of 3 pairs of endings, and has a work of separation of 1.11 J/m² for this one, against its own bare slabs", "RuP₂ ends, before relaxing and in one cell of its face, in P, Ru at 0.7 Å, P at 1.5 Å, P at 2.9 Å", "Ba₃SiO₅ ends, before relaxing and in one cell of its face, in BaO, Ba at 0.7 Å, O₂ at 1.3 Å, Ba₂Si₂O₄ at 2.6 Å (the cut goes through a plane of Ba₂O₂, and leaves it partly filled, with BaO)"], "other_endings": ["with Ba₃SiO₅ ending in Ba₂O₂, Ba at 0.7 Å, O₂ at 1.3 Å, Ba₂Si₂O₄ at 2.6 Å, the search's own cells rank 0.02 J/m² behind in the same DFT, and that pair was taken no further", "with Ba₃SiO₅ ending in Ba, O₂ at 0.6 Å, Ba₂Si₂O₄ at 1.9 Å, the search's own cells rank 0.04 J/m² behind in the same DFT, and that pair was taken no further", "another pair of endings ties with the first, in this ranking or in the potential's alone, so its values could have come first"], "bonding": "shortest distance across 1.59 Å (O–P, the film's atom first); contacts within 1.17 times their covalent radii and 0.7 Å of both atoms' shortest: O–P 1.7 per nm² at 1.59 Å, Ba–P 3.4 per nm² at 3.06–3.55 Å, Ba–Ru 1.7 per nm² at 3.66 Å", "structure": {"cell_A": [[5.778, 5.105, 0.0], [-5.778, 5.105, 0.0], [0.0, 0.0, 57.6]], "symbols": "P Ru P P Ru P P Ru P P Ru P P Ru P P Ru P P Ru P P Ru P P Ru P P Ru P P Ru P P Ru P P Ru P P Ru P P Ru P P Ru P P Ru P P Ru P P Ru P P Ru P P Ru P P Ru P P Ru P P Ru P P Ru P P Ru P P Ru P P Ru P P Ru P P Ru P P Ru P P Ru P Ba O Ba O O Ba Ba Si Si O O O O O O Ba Ba Ba O O Ba O O Ba Ba Si Si O O O O O O Ba Ba Ba O O Ba O O Ba Ba Si Si O O O O O O Ba Ba Ba O O Ba O O Ba Ba Si Si O O O O O O Ba Ba O", "substrate_atoms": 96, "positions_from_the_learned_potential_A": [[2.89, 4.3, 6.64], [-1.45, 7.69, 7.44], [-2.89, 5.96, 8.09], [-1.44, 8.49, 9.53], [-2.89, 5.11, 10.3], [-1.44, 6.82, 11.02], [2.89, 4.28, 12.48], [-1.44, 7.66, 13.23], [-2.89, 5.93, 13.97], [-1.44, 8.48, 15.43], [-2.89, 5.1, 16.17], [-1.44, 6.83, 16.92], [2.89, 4.28, 18.38], [-1.44, 7.66, 19.12], [-2.89, 5.93, 19.86], [-1.44, 8.48, 21.32], [-2.89, 5.1, 22.06], [-1.44, 6.83, 22.81], [2.89, 4.27, 24.27], [-1.45, 7.66, 25.01], [-2.9, 5.94, 25.74], [-1.45, 8.5, 27.24], [-2.89, 5.15, 27.83], [-1.45, 6.89, 28.77], [-0.0, 4.3, 6.64], [1.44, 2.59, 7.44], [0.0, 0.86, 8.09], [1.45, 3.39, 9.53], [0.0, 0.0, 10.3], [1.45, 1.72, 11.02], [-0.0, 4.28, 12.48], [1.44, 2.55, 13.23], [0.0, 0.83, 13.97], [1.44, 3.38, 15.43], [0.0, 0.0, 16.17], [1.44, 1.72, 16.92], [-0.0, 4.28, 18.38], [1.44, 2.55, 19.12], [0.0, 0.83, 19.86], [1.44, 3.38, 21.32], [0.0, 0.0, 22.06], [1.44, 1.72, 22.81], [0.0, 4.28, 24.27], [1.44, 2.56, 24.98], [-0.0, 0.84, 25.75], [1.44, 3.44, 27.18], [0.0, 0.06, 27.86], [1.5, 1.73, 28.56], [-0.0, 9.4, 6.64], [1.44, 7.69, 7.44], [0.0, 5.96, 8.09], [1.45, 8.49, 9.53], [0.0, 5.11, 10.3], [1.45, 6.82, 11.02], [-0.0, 9.38, 12.48], [1.44, 7.66, 13.23], [0.0, 5.93, 13.97], [1.44, 8.48, 15.43], [0.0, 5.1, 16.17], [1.44, 6.83, 16.92], [-0.0, 9.38, 18.38], [1.44, 7.66, 19.12], [0.0, 5.93, 19.86], [1.44, 8.48, 21.32], [0.0, 5.1, 22.06], [1.44, 6.83, 22.81], [0.0, 9.37, 24.28], [1.44, 7.66, 25.01], [0.0, 5.95, 25.75], [1.44, 8.5, 27.25], [-0.01, 5.17, 27.85], [1.39, 6.83, 28.75], [-2.89, 4.3, 6.64], [-1.45, 2.59, 7.44], [2.89, 5.96, 8.09], [-1.44, 3.39, 9.53], [2.89, 5.11, 10.3], [-1.44, 1.72, 11.02], [-2.89, 4.28, 12.48], [-1.44, 2.55, 13.23], [2.89, 5.93, 13.97], [-1.44, 3.38, 15.43], [2.89, 5.1, 16.17], [-1.44, 1.72, 16.92], [-2.89, 4.28, 18.38], [-1.44, 2.55, 19.12], [2.89, 5.93, 19.86], [-1.44, 3.38, 21.32], [2.89, 5.1, 22.06], [-1.44, 1.72, 22.81], [-2.9, 4.27, 24.27], [-1.45, 2.55, 25.0], [2.89, 5.95, 25.76], [-1.44, 3.46, 27.14], [2.88, 5.16, 27.86], [-1.47, 1.76, 28.5], [0.46, 8.34, 50.77], [-1.81, 7.84, 50.96], [-2.38, 5.78, 50.39], [-0.15, 0.46, 49.86], [1.53, 6.15, 49.79], [3.3, 3.97, 48.73], [-2.1, 2.49, 48.48], [0.54, 5.89, 48.51], [-5.06, 5.68, 48.49], [-4.05, 4.37, 48.42], [-0.47, 7.19, 48.35], [1.75, 1.85, 48.45], [-0.5, 4.62, 48.66], [1.55, 5.72, 47.22], [-0.36, 0.64, 47.25], [-2.24, 5.78, 46.65], [0.68, 3.21, 45.95], [0.58, 8.32, 46.02], [-2.19, 3.13, 46.05], [3.45, 3.25, 45.97], [3.51, 5.74, 45.28], [-0.37, 5.74, 44.75], [-4.16, 5.73, 44.75], [-2.27, 3.88, 43.44], [-2.26, 7.59, 43.44], [0.63, 0.63, 43.44], [0.62, 5.73, 43.44], [1.61, 4.42, 43.44], [-0.36, 1.95, 43.44], [1.61, 7.04, 43.44], [-0.36, 9.53, 43.44], [-4.16, 5.73, 42.13], [-0.37, 5.74, 42.13], [3.51, 5.74, 41.6], [0.62, 8.29, 40.9], [0.62, 3.18, 40.91], [3.51, 3.18, 40.91], [-2.27, 3.18, 40.91], [-2.27, 5.74, 40.21], [-0.37, 0.64, 39.68], [1.62, 5.73, 39.68], [3.51, 3.88, 38.37], [-2.26, 2.49, 38.37], [0.63, 5.74, 38.37], [0.62, 0.63, 38.37], [-4.17, 4.42, 38.37], [-0.36, 7.05, 38.37], [1.61, 1.94, 38.37], [-0.36, 4.43, 38.37], [1.62, 5.73, 37.06], [-0.37, 0.64, 37.06], [-2.26, 5.74, 36.53], [0.63, 3.19, 35.81], [0.63, 8.29, 35.89], [-2.35, 3.26, 35.72], [-2.2, 8.22, 35.74], [3.52, 5.73, 35.14], [-0.22, 5.76, 34.69], [-4.33, 5.77, 34.64], [-2.54, 3.92, 33.19], [-2.01, 7.47, 33.25], [0.54, 0.75, 33.27], [0.7, 5.63, 33.33], [1.75, 4.33, 33.33], [-0.58, 2.0, 33.22], [1.74, 6.89, 33.2], [-0.45, 9.64, 33.15], [-4.16, 6.11, 32.09], [-0.39, 5.42, 32.14], [3.51, 5.64, 31.45], [0.63, 3.27, 31.06], [-1.48, 2.38, 29.97]], "relaxed_positions_A": [[2.89, 4.3, 6.64], [-1.45, 7.69, 7.44], [-2.89, 5.96, 8.09], [-1.44, 8.49, 9.53], [-2.89, 5.11, 10.3], [-1.44, 6.82, 11.02], [2.89, 4.28, 12.48], [-1.44, 7.66, 13.23], [-2.89, 5.93, 13.97], [-1.44, 8.48, 15.43], [-2.89, 5.1, 16.17], [-1.44, 6.83, 16.92], [2.89, 4.28, 18.38], [-1.44, 7.66, 19.12], [-2.89, 5.93, 19.86], [-1.44, 8.48, 21.32], [-2.89, 5.1, 22.06], [-1.44, 6.83, 22.81], [2.89, 4.26, 24.26], [-1.45, 7.65, 25.01], [-2.89, 5.93, 25.74], [-1.47, 8.47, 27.26], [-2.87, 5.17, 27.82], [-1.44, 6.86, 28.8], [-0.0, 4.3, 6.64], [1.44, 2.59, 7.44], [0.0, 0.86, 8.09], [1.45, 3.39, 9.53], [0.0, 0.0, 10.3], [1.45, 1.72, 11.02], [0.0, 4.28, 12.48], [1.44, 2.55, 13.23], [0.0, 0.83, 13.97], [1.44, 3.38, 15.43], [0.0, 0.0, 16.17], [1.44, 1.72, 16.92], [0.0, 4.28, 18.38], [1.44, 2.55, 19.12], [0.0, 0.83, 19.86], [1.44, 3.38, 21.32], [0.0, 0.0, 22.06], [1.44, 1.72, 22.81], [0.0, 4.26, 24.26], [1.45, 2.56, 24.99], [0.0, 0.82, 25.75], [1.44, 3.41, 27.2], [-0.01, 0.03, 27.84], [1.46, 1.71, 28.61], [-0.0, 9.4, 6.64], [1.44, 7.69, 7.44], [0.0, 5.96, 8.09], [1.45, 8.49, 9.53], [0.0, 5.11, 10.3], [1.45, 6.82, 11.02], [0.0, 9.38, 12.48], [1.44, 7.66, 13.23], [0.0, 5.93, 13.97], [1.44, 8.48, 15.43], [0.0, 5.1, 16.17], [1.44, 6.83, 16.92], [0.0, 9.38, 18.38], [1.44, 7.66, 19.12], [0.0, 5.93, 19.86], [1.44, 8.48, 21.32], [0.0, 5.1, 22.06], [1.44, 6.83, 22.81], [-0.0, 9.36, 24.27], [1.45, 7.64, 25.01], [-0.0, 5.94, 25.75], [1.46, 8.48, 27.23], [0.01, 5.18, 27.84], [1.41, 6.84, 28.82], [-2.89, 4.3, 6.64], [-1.45, 2.59, 7.44], [2.89, 5.96, 8.09], [-1.44, 3.39, 9.53], [2.89, 5.11, 10.3], [-1.44, 1.72, 11.02], [-2.89, 4.28, 12.48], [-1.44, 2.55, 13.23], [2.89, 5.93, 13.97], [-1.44, 3.38, 15.43], [2.89, 5.1, 16.17], [-1.44, 1.72, 16.92], [-2.89, 4.28, 18.38], [-1.44, 2.55, 19.12], [2.89, 5.93, 19.86], [-1.44, 3.38, 21.32], [2.89, 5.1, 22.06], [-1.44, 1.72, 22.81], [-2.89, 4.26, 24.26], [-1.44, 2.54, 25.0], [2.89, 5.93, 25.76], [-1.43, 3.46, 27.14], [2.87, 5.16, 27.9], [-1.46, 1.75, 28.51], [0.45, 8.36, 50.77], [-1.82, 7.86, 50.96], [-2.39, 5.8, 50.39], [-0.16, 0.48, 49.86], [1.51, 6.17, 49.79], [3.29, 3.99, 48.73], [-2.11, 2.51, 48.48], [0.53, 5.91, 48.51], [-5.08, 5.7, 48.49], [-4.06, 4.39, 48.42], [-0.48, 7.21, 48.34], [1.74, 1.87, 48.45], [-0.51, 4.64, 48.65], [1.54, 5.74, 47.22], [-0.37, 0.66, 47.25], [-2.25, 5.8, 46.65], [0.67, 3.23, 45.95], [0.57, 8.34, 46.01], [-2.2, 3.15, 46.04], [3.44, 3.27, 45.97], [3.5, 5.76, 45.28], [-0.38, 5.76, 44.75], [-4.17, 5.75, 44.75], [-2.28, 3.9, 43.44], [-2.27, 7.61, 43.44], [0.62, 0.65, 43.44], [0.61, 5.75, 43.44], [1.6, 4.44, 43.44], [-0.38, 1.97, 43.44], [1.6, 7.06, 43.44], [-0.37, 9.55, 43.44], [-4.17, 5.75, 42.13], [-0.38, 5.76, 42.13], [3.5, 5.76, 41.6], [0.61, 8.31, 40.9], [0.61, 3.2, 40.91], [3.5, 3.2, 40.9], [-2.28, 3.2, 40.9], [-2.28, 5.76, 40.21], [-0.38, 0.66, 39.68], [1.61, 5.75, 39.68], [3.5, 3.9, 38.37], [-2.27, 2.51, 38.37], [0.62, 5.76, 38.37], [0.61, 0.65, 38.37], [-4.18, 4.44, 38.37], [-0.38, 7.07, 38.37], [1.6, 1.96, 38.37], [-0.37, 4.45, 38.37], [1.61, 5.75, 37.06], [-0.38, 0.66, 37.06], [-2.28, 5.76, 36.53], [0.61, 3.2, 35.8], [0.62, 8.31, 35.88], [-2.36, 3.28, 35.74], [-2.2, 8.24, 35.76], [3.52, 5.76, 35.15], [-0.28, 5.76, 34.72], [-4.32, 5.81, 34.65], [-2.58, 3.96, 33.19], [-2.01, 7.51, 33.24], [0.53, 0.79, 33.29], [0.67, 5.65, 33.38], [1.73, 4.36, 33.38], [-0.57, 2.04, 33.27], [1.69, 6.93, 33.29], [-0.45, 9.68, 33.21], [-4.17, 6.13, 32.11], [-0.4, 5.46, 32.17], [3.46, 5.69, 31.48], [0.63, 3.31, 31.08], [-1.44, 2.36, 29.97]], "largest_force_eV_per_A": 0.077}, "notes_on_the_results": {"warnings": ["Ba₃SiO₅'s bare levels, and so the dipole, are those of its partly filled plane, and may be far from a real surface's. So may the line-up, where the crystals hardly bond.", "The joined cell has next to no gap in r²SCAN, so the offsets depend on how the states there are filled.", "The joined cell has rearranged, moving an atom of O in Ba₃SiO₅ by 1.4 Å, and another search could end elsewhere.", "Alone, the slab of Ba₃SiO₅ has rearranged, moving an atom of Ba by 3.4 Å. Its bare levels are that slab's, and the work is measured against it.", "The joined cell is the search's own, and wasn't started again from the lower bare film, so it may not be the lowest. A lower one would have a higher work, and could have another line-up and dipole.", "The comparison with measurements had each search's own bare slabs and joined cell, so it doesn't test a work that is found this way."]}, "run_times": ["structure search with the learned potential PET-MAD and D3 (168 atoms): 499 s on 16 vCPUs (AMD EPYC).", "r²SCAN+rVV10 potentials and edges of a bulk crystal in our DFT code, 2 runs (6 to 18 atoms): 6 to 9 s each on 16 vCPUs (AMD EPYC).", "HSE06 band edges of a bulk crystal in our DFT code, 2 runs (6 to 18 atoms): 5 to 22 s each on 16 vCPUs (AMD EPYC, Intel Xeon).", "r²SCAN+rVV10 relaxation of a slab in our DFT code, 7 runs (72 to 168 atoms): 48 to 683 s each on 16 vCPUs (AMD EPYC, Intel Xeon).", "r²SCAN+rVV10 single point of a slab in our DFT code, 7 runs (72 to 168 atoms): 46 to 499 s each on 16 vCPUs (AMD EPYC, Intel Xeon).", "r²SCAN+rVV10 relaxation of the film that starts from the table's slab in our DFT code (72 atoms): 108 s on 16 vCPUs (Intel Xeon).", "r²SCAN+rVV10 single point of the film that starts from the table's slab in our DFT code (72 atoms): 62 s on 16 vCPUs (Intel Xeon).", "HSE06 band edges of RuP₂, at listed points and over the zone, in our DFT code (6 atoms): 15 s on 16 vCPUs (Intel Xeon).", "HSE06 band edges of Ba₃SiO₅, at listed points and over the zone, in our DFT code (18 atoms): 20 s on 16 vCPUs (AMD EPYC)."]}